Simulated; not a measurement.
{"formula": "Y2Pd3AuSn4", "space_group": "P-4m2", "property": "plasma frequency and Fermi velocity", "method": {"name": "r²SCAN", "program": "The DFT code and BoltzTraP2 26.3.1", "known_error": "In our tests on 28 metals, its plasma frequencies missed the measured ones by 13% in the median and were mostly too high, most of all in the magnets Fe and FeSn, at 1.7 and 2.6 times the measured."}, "notes": ["BoltzTraP2 interpolated the bands from 594 irreducible k-points. The sums over the Fermi surface are at 300 K, without spin–orbit coupling. The plasma frequency is Drude's, unscreened. All electrons are taken to have one mean free path λ, which isn't calculated. Correlations that make electrons heavier are left out."], "values": {"plasma_frequency_eV": 5.12, "rms_fermi_velocity_1e5_m_per_s": 7.58, "resistivity_times_mean_free_path_1e-16_ohm_m2": 14.6, "lowest_plasma_frequency_eV": 4.85, "highest_plasma_frequency_eV": 5.25, "resistivity_times_mean_free_path_along_best_axis_1e-16_ohm_m2": 13.7, "resistivity_times_mean_free_path_along_worst_axis_1e-16_ohm_m2": 16.8}, "structure": {"cell": {"a": 4.441, "c": 11.116}, "sites": [["Y", "2g", 0, 0.5, 0.239], ["Pd", "1a", 0, 0, 0], ["Pd", "2g", 0, 0.5, 0.6333], ["Au", "1b", 0.5, 0.5, 0], ["Sn", "1c", 0.5, 0.5, 0.5], ["Sn", "1d", 0, 0, 0.5], ["Sn", "2g", 0, 0.5, 0.863]], "relaxed_in": "r²SCAN", "starting_structure": "a guess, made by putting other elements into a known structure and scaling its cell"}, "ground_state": {"method": "r²SCAN", "program": "dft", "energy_above_hull_meV_per_atom": 103, "magnetic_order": "none"}, "notes_on_the_results": {"notes": ["The plasma frequency is 5.25 eV in the ab plane and 4.85 along c, with a root mean square of 5.12. On their own k-mesh, these sums have 0.38 states per eV and atom at the Fermi level.", "The resistivity times λ is 13.7 × 10⁻¹⁶ Ω m² in the ab plane and 16.8 along c, with a harmonic mean of 14.6."]}, "run_times": {"this_property": ["r²SCAN single point with band energies (10 atoms, 196 k-points, bands at 50 k-points): 15 s on 4 vCPUs (AMD EPYC).", "r²SCAN single point with band energies, 6 runs (10 atoms, 196 k-points): from 11 s (bands at 105 k-points) to 46 s (bands at 320 k-points) on 16 vCPUs, summing to 2.9 min.", "BoltzTraP2, band interpolation and Boltzmann transport, 4 runs (10 atoms, 6 bands): from 9 s (50 irreducible k-points) to 10 s (594 irreducible k-points) on 4 vCPUs (AMD EPYC), summing to 37 s.", "Together these used 50 vCPU-minutes."]}}